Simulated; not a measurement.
{"material": "amorphous Si₅₅Mg₄₅ oxynitride with 32% N", "family": "silicate, aluminate and oxynitride glasses", "design": {"Al": 0, "Mg": 45, "Sr": 0, "La": 0, "Y": 0, "Sc": 0, "Ta": 0, "Ti": 0, "nitrogen": 32}, "nominal_atomic_percent": {"Si": 23.54, "Mg": 19.26, "O": 38.89, "N": 18.3}, "method": "One small cell of this glass, which a learned potential quenched from the melt. r²SCAN in the DFT code relaxed the atoms without spin, in a cell whose volume the potential had set, and HSE06 was run on the result. A gap lies between a cell's highest filled and lowest empty levels at Γ, so tail and defect states count. The formation energy is from the elements' crystals and O₂ and N₂ molecules, with no correction. The quench is many orders of magnitude faster than any real melt's, and the glass has no hydrogen or pores, so a deposited film may be denser or lighter. This composition may crystallise, unmix or lose nitrogen when it is really melted.", "check_against_measurements": "None of these values has been checked against measurements.", "atoms_in_the_cell": {"Mg": 15, "N": 14, "O": 30, "Si": 18}, "shows_crystalline_order": false, "formation_energy_ev_per_atom": -2.326, "r2scan_gap_ev": 3.708, "hse06_gap_ev": 4.613, "relaxation": {"converged": true, "steps": 5, "energy_change_ev": -0.092, "largest_force_left_ev_per_angstrom": 0.052}, "structure_from_the_learned_potential": {"cubic_cell_side_angstrom": 9.723, "positions_angstrom": {"Mg": [[4.239, 8.227, 1.298], [6.479, 2.326, 7.17], [9.264, 3.419, 8.028], [8.951, 7.871, 0.046], [2.472, 3.776, 7.383], [1.865, 1.117, 9.457], [5.331, 9.655, 4.541], [4.065, 4.3, 1.487], [6.901, 3.028, 0.727], [2.111, 8.343, 8.439], [5.94, 8.629, 7.776], [8.551, 4.473, 2.37], [4.353, 2.979, 4.546], [1.646, 9.618, 5.552], [9.345, 0.691, 2.271]], "N": [[1.116, 2.019, 1.585], [8.386, 5.151, 7.118], [1.88, 6.008, 4.694], [9.162, 4.646, 4.414], [8.888, 7.087, 4.924], [0.174, 6.203, 2.35], [3.044, 5.726, 7.521], [6.187, 7.484, 1.873], [6.462, 8.282, 5.704], [3.027, 6.838, 2.24], [5.759, 6.285, 7.453], [7.773, 9.618, 3.796], [5.507, 0.204, 2.422], [4.165, 6.797, 5.099]], "O": [[3.368, 0.316, 0.813], [3.521, 1.875, 2.961], [8.205, 9.214, 1.293], [1.576, 2.953, 4.113], [7.767, 8.754, 8.359], [3.644, 0.504, 5.347], [0.415, 9.584, 8.759], [4.035, 4.592, 3.441], [4.884, 5.643, 0.172], [8.856, 2.089, 4.913], [9.104, 9.443, 6.221], [5.337, 0.754, 7.469], [0.798, 3.362, 6.501], [7.845, 2.314, 2.53], [1.48, 3.012, 8.913], [6.192, 2.01, 4.833], [7.459, 6.214, 9.501], [6.629, 5.543, 5.052], [2.608, 0.679, 7.684], [1.212, 7.214, 0.115], [4.966, 2.568, 0.966], [4.142, 7.898, 8.874], [6.685, 4.719, 1.776], [2.002, 4.674, 1.071], [1.228, 0.394, 3.646], [6.628, 3.807, 8.545], [8.263, 1.674, 7.87], [3.987, 2.788, 6.554], [9.111, 3.816, 0.484], [1.976, 7.987, 6.538]], "Si": [[8.813, 0.141, 7.83], [1.88, 1.748, 3.057], [2.703, 6.627, 6.09], [0.328, 6.171, 4.009], [1.59, 6.339, 1.443], [4.336, 6.321, 8.428], [8.209, 5.578, 5.522], [3.89, 1.151, 6.836], [0.962, 3.434, 0.674], [8.082, 8.574, 5.187], [3.353, 6.056, 3.718], [6.349, 6.091, 1.023], [7.073, 5.33, 8.112], [0.253, 3.272, 5.02], [4.411, 1.22, 1.678], [7.564, 1.661, 4.004], [5.73, 6.734, 5.74], [6.907, 8.968, 2.252]]}}, "structure_relaxed_by_dft": {"cubic_cell_side_angstrom": 9.723, "positions_angstrom": {"Mg": [[4.231, 8.225, 1.31], [6.495, 2.31, 7.199], [9.269, 3.429, 8.028], [8.964, 7.849, 0.017], [2.472, 3.782, 7.362], [1.866, 1.128, 9.447], [5.333, 9.649, 4.528], [4.053, 4.357, 1.525], [6.875, 3.05, 0.764], [2.122, 8.332, 8.426], [5.938, 8.643, 7.799], [8.551, 4.547, 2.367], [4.373, 2.961, 4.542], [1.665, 9.598, 5.531], [9.364, 0.638, 2.29]], "N": [[1.111, 2.008, 1.569], [8.366, 5.114, 7.105], [1.886, 5.977, 4.71], [9.163, 4.653, 4.416], [8.891, 7.086, 4.928], [0.181, 6.23, 2.363], [3.027, 5.727, 7.55], [6.188, 7.498, 1.849], [6.466, 8.293, 5.695], [3.047, 6.816, 2.251], [5.763, 6.291, 7.449], [7.792, 9.61, 3.772], [5.516, 0.213, 2.403], [4.156, 6.819, 5.12]], "O": [[3.375, 0.327, 0.801], [3.511, 1.859, 2.981], [8.218, 9.202, 1.262], [1.547, 2.947, 4.103], [7.774, 8.747, 8.34], [3.659, 0.463, 5.366], [0.421, 9.573, 8.754], [4.041, 4.588, 3.483], [4.884, 5.656, 0.169], [8.807, 2.112, 4.923], [9.115, 9.451, 6.206], [5.33, 0.769, 7.489], [0.792, 3.334, 6.494], [7.832, 2.307, 2.518], [1.469, 3.026, 8.91], [6.181, 1.963, 4.83], [7.469, 6.199, 9.494], [6.629, 5.578, 5.028], [2.619, 0.682, 7.686], [1.233, 7.212, 0.121], [4.927, 2.597, 0.982], [4.154, 7.91, 8.852], [6.673, 4.743, 1.794], [1.999, 4.676, 1.092], [1.228, 0.378, 3.632], [6.633, 3.791, 8.572], [8.285, 1.664, 7.875], [3.978, 2.779, 6.534], [9.123, 3.853, 0.501], [1.961, 7.98, 6.529]], "Si": [[8.827, 0.127, 7.82], [1.867, 1.746, 3.05], [2.692, 6.613, 6.105], [0.331, 6.167, 4.024], [1.6, 6.352, 1.46], [4.338, 6.325, 8.422], [8.202, 5.582, 5.515], [3.892, 1.148, 6.831], [0.962, 3.442, 0.676], [8.089, 8.577, 5.175], [3.356, 6.056, 3.746], [6.356, 6.105, 1.009], [7.06, 5.316, 8.11], [0.233, 3.268, 5.016], [4.403, 1.228, 1.683], [7.552, 1.644, 3.983], [5.731, 6.746, 5.734], [6.919, 8.972, 2.224]]}}, "run_times": ["a learned potential's quench at 7 K/ps in LAMMPS, 4 melts to a run, 4 runs (397 to 404 atoms): 4,536 to 4,929 s each on 4 vCPUs (AMD EPYC).", "a learned potential's quench of 6 small cells in LAMMPS (77 atoms): 355 s on 4 vCPUs (AMD EPYC).", "r²SCAN relaxation, 6 runs (77 atoms): 13 to 45 s each on 16 vCPUs (AMD EPYC).", "r²SCAN single point, 6 runs (77 atoms): 5 to 9 s each on 16 vCPUs (AMD EPYC).", "HSE06 single point, 6 runs (77 atoms): 15 to 44 s each on 16 vCPUs (AMD EPYC, Intel Xeon)."]}